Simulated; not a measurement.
{"property": "local vibrational modes of a defect", "host": "hafnon, HfSiO₄", "formula": "HfSiO4", "defect": "N on a site of O paired with P on a site of Si", "symbol": "N_O–P_Si", "charge": "-2", "space_group_of_the_host": "I4_1/amd", "series": ["Local modes of N on a site of O paired with another defect, in hafnon, HfSiO₄", "Local modes of N_O–P_Si in hafnon, HfSiO₄, by charge", "Local modes of N_O–P_Si(-2) across hosts"], "method": "Every value is calculated by DFT, and not measured, in the plane-wave PAW program VASP 6.6.1, and is in the meta-GGA r²SCAN unless it's under another method's name. The cell has 96 sites, on the lattice of r²SCAN in our DFT code, with one mean-value k-point, a cutoff of 500 eV and the PAW files Hf_sv_GW, N_GW_new, O_GW_new, P_GW and Si. Its charge has a uniform background, and its forces no correction for that. Each run began with a rough one in PBEsol, from neutral atoms, whose mismatch in charge can set off a BRMIX warning there. The form and spin that it starts from were the lowest at this charge in HSE06, in a search of many sites, shapes and spins in our DFT code, on an earlier build, in which this charge is stable for some Fermi levels. That leaves out states whose carrier spreads into the host's bands. Such a search misses a lower form in about 4% of cases. r²SCAN relaxed that start, and moved each light atom (N#2 and P#1) by ±0.02 Å along three axes. The other force constants began as the perfect supercell's in r²SCAN, with guessed springs for new bonds. Those that a local mode needs were then calculated, by further moves along it, until at least 95% of it lay along calculated moves. That analysis is by our own code. To compare methods, the screened hybrid HSE06 and the GGAs PBEsol and RPBE were each set to relax the defect in that cell, and to move it there along the highest of those modes, up to three (only the highest of a degenerate set), allowing for a small change in their shape. As a check, r²SCAN did the same in a larger cell, of 180 sites. All keep that one lattice. Each method's own would change its values. There is no dispersion term, spin–orbit coupling, temperature or zero-point expansion of the lattice.", "lab_check": "For modes of heavier atoms, r²SCAN passed a check against 45 measured lines in semiconductors, with none in an oxide. It found no mode for one. Its harmonic values of the rest were 2.0% off on average and 9% at worst, and its changes between defects in one host were 8% off, with the right sign in 269 of the 270 that were over 3%. HSE06 was about 2% off, and PBEsol and RPBE 3 to 4% too low. Over both H and heavier atoms, 45 isotope shifts were 4.6% off. Most of the measured lines were read in abstracts, reviews and tables, and no mode in a gap of the host's bands was among them.", "known_error": "In 95 defects in oxides, nitrides and other crystals with wide gaps, a cell of about twice this size changed local modes by 0.5% on average and 2.6% at most, but for one that relaxed otherwise. A 2×2×2 k-mesh changed those of about 120 defects by 0.2% on average and 3% at most. Harder PAW files at 950 eV changed 115 defects' modes by 0.5% on average and 7% at most. Moving every atom changed three defects' by at most 0.2%. A mode near a band's edge can count as local in one cell and not in another, and one can be missed if it's weakly localised, above all in a gap, or if it lies mostly on a displaced neighbour. Under 1,000 cm⁻¹ HSE06's values, which come from its forces, are now and then rough. ", "definitions": "A local mode here lies outside the perfect crystal's phonon bands (over 1% above their top, or in a gap and 2.5% clear of them), and has at least 30% of its kinetic energy on the light atoms and their neighbours. The defect's other atoms may have modes of their own, which are given apart, and only where they were calculated and lie over 2% above the bands. The point group is that of the atoms within about 3 Å of the defect, to 0.05 Å. Modes that it makes degenerate are given as one, at their mean, since the cell's shape and its k-points can split them, and can lower the point group too. Wavenumbers are harmonic unless they're called anharmonic, and are for each element's commonest isotope. Whether a mode shows in infrared absorption or Raman scattering isn't calculated. A light atom's force constants and own wavenumbers are with every other atom held, along its three principal axes, and aren't lines of a spectrum. Its quartiles are those of the wavenumbers among which its kinetic energy along that axis is shared once all atoms move. Inside the host's bands these are rough, since they rest mostly on the perfect crystal's force constants, and are no sharp lines. A small v is a vacancy.", "structure_in_r²SCAN": {"shape": "One P lies between the sites, with 1 N at 1.56 Å, 2 O at 1.63 Å and 1 Si at 2.29 Å. One N lies on a 3-fold site of O, with 1 P at 1.56 Å, 2 Hf at 2.11 to 2.14 Å and 2 O at 2.46 to 2.54 Å. A 4-fold site of Si is empty, 1.09 Å from the P and 1.65 Å from the N. Those two atoms are 1.56 Å apart.", "point_group": "Cs", "atoms_Å": {"P#1": "0.000 0.000 0.000", "N#2": "-0.233 0.000 -1.546", "O#3": "0.884 1.176 0.697", "O#4": "0.884 -1.176 0.696", "Hf#5": "-2.296 0.000 -1.979", "Hf#6": "1.072 -0.001 -3.237", "Si#7": "-2.059 0.000 1.001", "O#8": "-1.075 0.000 -3.857", "O#9": "2.308 -0.002 -1.634"}, "largest_force_left_eV/Å": 0.003}, "electrons_in_r²SCAN": {"net_spin_μB": 0, "least_gap_within_one_spin_at_the_k_point_eV": 3.62, "energies_of_other_net_spins_above_it_unrelaxed_eV": {"2 μB": 3.9}}, "top_of_the_host's_phonon_bands_in_r²SCAN": "1117 cm⁻¹, from the force constants of a perfect cell of 180 sites. Those lack the long-range field of the longest longitudinal optical waves, which may lie higher, or in a gap. Without that field a gap among the optical bands can also close, and a mode in it then isn't listed.", "local_modes": [{"r²SCAN_wavenumber_cm⁻¹": 1174, "degeneracy": 1, "lies": "5% above the host's phonon bands, but so near them that the longest longitudinal optical waves, which the cell lacks, may reach it", "motion": "It mainly stretches P#1–N#2.", "shares_of_its_kinetic_energy": {"N#2": 0.58, "P#1": 0.23, "O#8": 0.03}, "moves_for_a_longest_of_1": {"P#1": "0.04 0.00 0.42", "N#2": "-0.07 0.00 -1.00", "Si#7": "0.05 0.00 0.01", "O#8": "0.15 0.00 0.15", "O#9": "-0.04 0.00 -0.04"}, "changes_of_bonds_with_those_moves": {"P#1–N#2": 1.42, "N#2–Hf#5": -0.27, "N#2–Hf#6": -0.75, "N#2–O#8": -1.15, "P#1–O#4": -0.22, "P#1–O#3": -0.22, "P#1–Si#7": -0.19}, "direction_of_N#2's_move": "4° from the c axis", "isotopes_in_r²SCAN": [{"change": "¹⁵N in place of ¹⁴N at N#2", "wavenumber_cm⁻¹": 1153, "shift_cm⁻¹": -21.7}], "by_method_cm⁻¹": {"r²SCAN": 1174, "HSE06": 1178, "PBEsol": 1148, "RPBE": 1162, "r²SCAN in the larger cell": 1177}, "methods'_range_as_%_of_their_mean": 2.6}, {"r²SCAN_wavenumber_cm⁻¹": 784, "degeneracy": 1, "lies": "in the gap between the host's phonon bands, from 681 to 877 cm⁻¹", "shares_of_its_kinetic_energy": {"O#3": 0.29, "O#4": 0.29, "P#1": 0.26}, "moves_for_a_longest_of_1": {"P#1": "0.00 0.67 0.00", "N#2": "0.01 -0.08 0.00", "O#3": "-0.49 -0.81 -0.30", "O#4": "0.50 -0.81 0.30", "Si#7": "0.00 -0.07 0.00"}, "changes_of_bonds_with_those_moves": {"P#1–O#4": 1.47, "P#1–O#3": -1.47}, "direction_of_P#1's_move": "90° from the c axis", "by_method_cm⁻¹": {"r²SCAN": 784, "HSE06": 800, "PBEsol": 767, "RPBE": 772, "r²SCAN in the larger cell": 778}, "methods'_range_as_%_of_their_mean": 4.2}, {"r²SCAN_wavenumber_cm⁻¹": 780, "degeneracy": 1, "lies": "in the gap between the host's phonon bands, from 681 to 877 cm⁻¹", "shares_of_its_kinetic_energy": {"O#9": 0.49, "N#2": 0.33, "P#1": 0.04}, "moves_for_a_longest_of_1": {"P#1": "0.18 0.00 -0.06", "N#2": "-0.87 0.00 -0.02", "O#3": "-0.07 0.01 0.11", "O#4": "-0.06 -0.02 0.11", "Si#7": "-0.07 0.00 0.01", "O#8": "-0.04 0.00 0.09", "O#9": "1.00 0.00 -0.09"}, "changes_of_bonds_with_those_moves": {"P#1–N#2": 0.11, "N#2–Hf#5": -0.88, "N#2–Hf#6": 0.52, "N#2–O#8": -0.39, "N#2–O#9": 1.87, "P#1–Si#7": 0.26}, "direction_of_N#2's_move": "89° from the c axis", "isotopes_in_r²SCAN": [{"change": "¹⁵N in place of ¹⁴N at N#2", "wavenumber_cm⁻¹": 772, "shift_cm⁻¹": -7.9}, {"change": "¹⁸O in place of ¹⁶O at O#9", "wavenumber_cm⁻¹": 761, "shift_cm⁻¹": -19.4}], "by_method_cm⁻¹": {"r²SCAN": 780, "HSE06": 781, "PBEsol": 761, "RPBE": 772, "r²SCAN in the larger cell": 780}, "methods'_range_as_%_of_their_mean": 2.7}], "light_atoms_in_r²SCAN": [{"atom": "N#2", "neighbours_Å": {"P#1": 1.564, "Hf#5": 2.108, "Hf#6": 2.136, "O#8": 2.459, "O#9": 2.543}, "principal_axes": [{"axis": "0.09 0.00 1.00", "force_constant_eV/Å²": 52.8, "own_wavenumber_cm⁻¹": 1013, "quartiles_cm⁻¹": [600, 1170, 1170]}, {"axis": "-1.00 0.00 0.09", "force_constant_eV/Å²": 22.9, "own_wavenumber_cm⁻¹": 667, "quartiles_cm⁻¹": [600, 650, 780]}, {"axis": "0.00 1.00 0.00", "force_constant_eV/Å²": 5.65, "own_wavenumber_cm⁻¹": 331, "quartiles_cm⁻¹": [240, 280, 390]}]}, {"atom": "P#1", "neighbours_Å": {"N#2": 1.564, "O#4": 1.628, "O#3": 1.628, "Si#7": 2.289}, "principal_axes": [{"axis": "-0.28 0.00 -0.96", "force_constant_eV/Å²": 64.6, "own_wavenumber_cm⁻¹": 753, "quartiles_cm⁻¹": [400, 600, 1060]}, {"axis": "-0.96 0.00 0.28", "force_constant_eV/Å²": 35.0, "own_wavenumber_cm⁻¹": 554, "quartiles_cm⁻¹": [300, 500, 660]}, {"axis": "0.00 -1.00 0.00", "force_constant_eV/Å²": 31.0, "own_wavenumber_cm⁻¹": 522, "quartiles_cm⁻¹": [280, 400, 780]}]}], "bonds_by_method_Å": {"P#1–N#2": {"r²SCAN": 1.564, "HSE06": 1.566, "PBEsol": 1.573, "RPBE": 1.571, "r²SCAN in the larger cell": 1.563}}, "host_crystal": {"primitive_cell_Å": ["3.2906 3.2906 2.9854", "-3.2906 -3.2906 2.9854", "3.2906 -3.2906 -2.9854"], "supercell_matrices": {"96 sites": [[-2, 0, 0], [0, 0, -2], [-2, -2, -2]]}}, "run_times": ["r²SCAN relaxation, force constants and local modes, in VASP, in the small cell (96 atoms): 10,558 s on 16 vCPUs (AMD EPYC).", "HSE06 relaxation and displacements, in VASP, in the small cell (96 atoms): 6,907 s on 32 vCPUs (AMD EPYC).", "PBEsol relaxation and displacements, in VASP, in the small cell (96 atoms): 1,255 s on 16 vCPUs (Intel Xeon).", "RPBE relaxation and displacements, in VASP, in the small cell (96 atoms): 1,567 s on 16 vCPUs (Intel Xeon).", "r²SCAN relaxation and displacements, in VASP, in the main cell (180 atoms): 4,045 s on 32 vCPUs (Intel Xeon).", "r²SCAN single point at another spin, in VASP, in the small cell (96 atoms): 342 s on 16 vCPUs (AMD EPYC)."]}